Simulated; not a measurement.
{"formula": "Y10IrSb5", "space_group": "Pmc2_1", "property": "Bader charges", "method": {"name": "r²SCAN+rVV10, with Bader's analysis of the density", "program": "our DFT code", "known_error": "In our tests on over 100 crystals, our DFT code's and VASP's mean charges of an element differed by 0.01 e in the median, and by about 0.3 e at most, in perchlorates, where our DFT code's match a calculation with all the electrons."}, "notes": ["Sites are numbered by element in the order of the structure's list, and are given only where an element's atoms differ by 0.05 e or more.", "A Bader charge is not an oxidation state: in a salt it's usually smaller, and in an alloy it also counts how the atoms share the space.", "Our own script averages the atoms' charges, and gives any maximum of the density on a bond between two like atoms of a non-metal or metalloid to those atoms.", "Electrons between the atoms, as in an electride, count as an atom's unless the density has a maximum there.", "The values leave out spin–orbit coupling.", "The remaining notes are on the crystal's structure and ground state.", "r²SCAN+rVV10 can give a metal moments that are too large, or that the real one lacks, and can choose the wrong order."], "structure": {"cell": {"a": 9.175, "b": 7.974, "c": 12.021}, "sites": [["Y", "2a", 0, 0.0881, -0.0017], ["Y", "2a", 0, 0.1995, 0.287], ["Y", "2a", 0, 0.3802, 0.5907], ["Y", "2b", 0.5, 0.0948, 0], ["Y", "2b", 0.5, 0.2715, 0.2842], ["Y", "2b", 0.5, 0.423, 0.5622], ["Y", "4c", 0.1867, 0.4338, 0.8557], ["Y", "4c", 0.2814, 0.0679, 0.7192], ["Ir", "2a", 0, 0.1721, 0.7759], ["Sb", "2b", 0.5, 0.3412, 0.8114], ["Sb", "4c", 0.2425, 0.3169, 0.1151], ["Sb", "4c", 0.259, 0.1848, 0.4591]], "relaxed_in": "r²SCAN+rVV10", "starting_structure": "a guess, made by putting other elements into another crystal's structure, and relaxing or resizing it with learned potentials"}, "values": {"mean_charges_e": {"Y": 1.36, "Ir": -3.27, "Sb": -2.07}, "charges_of_unlike_sites_e": {"Y1": 1.57, "Y2": 1.2, "Y3": 1.47, "Y4": 1.34, "Y5": 1.11, "Y6": 1.51, "Y7": 1.32, "Y8": 1.39, "Sb1": -2.16, "Sb2": -2.02, "Sb3": -2.07}, "mean_basin_volumes_Å3": {"Y": 19.1, "Ir": 40.0, "Sb": 41.7}}, "ground_state": {"method": "r²SCAN+rVV10", "program": "our DFT code", "energy_above_hull_meV_per_atom": 9, "magnetic_order": "ferromagnetic"}, "run_times": {"this_property": ["Our DFT code, r²SCAN+rVV10 single point with Bader charges (32 atoms, 96 k-points, spin-polarised): 16 min on 16 vCPUs (Intel Xeon)."]}}